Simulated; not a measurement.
{"material": "amorphous Al₄₈Si₃₉Y₁₃ oxide", "family": "silicate, aluminate and oxynitride glasses", "design": {"Al": 48, "Mg": 0, "Sr": 0, "La": 0, "Y": 13, "Sc": 0, "Ta": 0, "Ti": 0, "nitrogen": 0}, "nominal_atomic_percent": {"Al": 17.81, "Si": 14.47, "Y": 4.82, "O": 62.89}, "method": "One small cell of this glass, which a learned potential quenched from the melt. r²SCAN in the DFT code relaxed the atoms without spin, in a cell whose volume the potential had set, and HSE06 was run on the result. A gap lies between a cell's highest filled and lowest empty levels at Γ, so tail and defect states count. The formation energy is from the elements' crystals and O₂ and N₂ molecules, with no correction. The quench is many orders of magnitude faster than any real melt's, and the glass has no hydrogen or pores, so a deposited film may be denser or lighter. This composition may crystallise or unmix when it is really melted.", "check_against_measurements": "None of these values has been checked against measurements.", "atoms_in_the_cell": {"Al": 14, "O": 49, "Si": 11, "Y": 4}, "shows_crystalline_order": false, "formation_energy_ev_per_atom": -3.135, "r2scan_gap_ev": 4.72, "hse06_gap_ev": 5.833, "relaxation": {"converged": true, "steps": 9, "energy_change_ev": -0.109, "largest_force_left_ev_per_angstrom": 0.041}, "structure_from_the_learned_potential": {"cubic_cell_side_angstrom": 10.067, "positions_angstrom": {"Al": [[6.679, 0.354, 7.131], [3.352, 0.328, 3.548], [9.33, 0.386, 0.447], [1.47, 5.492, 3.858], [6.889, 8.942, 9.921], [1.77, 9.866, 8.63], [9.688, 3.229, 3.768], [9.79, 7.976, 8.861], [8.868, 4.753, 1.774], [6.956, 2.314, 4.608], [2.598, 7.319, 9.81], [10.01, 7.572, 1.904], [7.867, 9.234, 4.948], [4.337, 0.343, 9.132]], "O": [[3.096, 2.557, 5.912], [3.464, 6.331, 0.834], [3.619, 0.13, 5.296], [8.67, 2.676, 5.233], [1.731, 9.701, 3.624], [4.244, 5.301, 6.495], [0.792, 8.752, 7.691], [0.761, 7.514, 0.224], [7.08, 8.648, 6.601], [9.511, 4.732, 0.139], [0.646, 2.009, 6.788], [3.097, 9.063, 9.575], [4.595, 9.477, 2.773], [3.227, 1.78, 2.603], [1.885, 4.298, 7.376], [8.242, 1.133, 7.528], [2.287, 3.089, 0.413], [3.012, 0.768, 7.865], [6.701, 10.057, 1.182], [9.759, 9.439, 1.949], [0.804, 7.137, 3.358], [9.061, 3.631, 7.711], [5.902, 9.688, 8.707], [0.187, 1.77, 2.985], [9.516, 9.842, 4.607], [7.083, 4.806, 0.863], [5.223, 1.376, 7.136], [8.072, 3.494, 2.873], [1.004, 3.857, 4.897], [8.842, 7.527, 5.386], [0.204, 4.672, 2.836], [1.93, 6.265, 5.624], [8.627, 9.077, 9.62], [6.276, 1.487, 3.129], [5.547, 6.158, 2.416], [8.394, 6.604, 1.969], [0.751, 0.722, 9.659], [2.642, 6.664, 8.198], [6.039, 4.072, 8.046], [4.545, 1.637, 0.27], [3.081, 5.31, 3.237], [6.859, 5.912, 6.497], [6.041, 3.614, 5.343], [6.581, 7.265, 0.154], [6.992, 0.687, 5.371], [8.699, 6.914, 7.975], [7.082, 8.872, 3.457], [8.618, 1.966, 0.403], [4.536, 3.875, 1.564]], "Si": [[9.052, 2.301, 6.801], [3.525, 2.563, 1.246], [6.124, 9.92, 2.722], [7.834, 7.195, 6.59], [6.804, 6.338, 1.437], [5.732, 4.624, 6.564], [0.269, 0.225, 3.277], [3.797, 1.206, 6.454], [2.738, 5.68, 6.951], [1.653, 3.181, 6.202], [4.082, 5.442, 2.011]], "Y": [[0.473, 3.012, 9.47], [7.801, 5.003, 8.776], [0.953, 8.237, 5.352], [6.683, 2.527, 1.221]]}}, "structure_relaxed_by_dft": {"cubic_cell_side_angstrom": 10.067, "positions_angstrom": {"Al": [[6.698, 0.362, 7.134], [3.362, 0.349, 3.504], [9.333, 0.383, 0.47], [1.475, 5.465, 3.849], [6.891, 8.907, 9.943], [1.768, 9.864, 8.64], [9.693, 3.223, 3.805], [9.804, 7.99, 8.853], [8.828, 4.711, 1.805], [6.993, 2.369, 4.529], [2.64, 7.338, 9.803], [10.003, 7.573, 1.891], [7.828, 9.273, 4.94], [4.386, 0.403, 9.025]], "O": [[3.119, 2.584, 5.931], [3.464, 6.317, 0.825], [3.763, 0.205, 5.232], [8.692, 2.666, 5.258], [1.732, 9.722, 3.69], [4.255, 5.31, 6.486], [0.778, 8.773, 7.67], [0.769, 7.519, 0.211], [7.122, 8.669, 6.578], [9.499, 4.71, 0.176], [0.646, 2.057, 6.832], [3.122, 9.078, 9.543], [4.561, 9.46, 2.706], [3.202, 1.796, 2.567], [1.895, 4.33, 7.374], [8.255, 1.138, 7.546], [2.288, 3.118, 0.383], [2.965, 0.746, 7.801], [6.706, 10.031, 1.19], [9.776, 9.436, 1.972], [0.824, 7.123, 3.326], [9.02, 3.647, 7.746], [5.946, 9.655, 8.71], [0.17, 1.768, 2.991], [9.494, 9.83, 4.608], [7.096, 4.771, 0.906], [5.185, 1.331, 7.272], [8.024, 3.437, 2.95], [1.036, 3.842, 4.893], [8.841, 7.488, 5.357], [0.164, 4.658, 2.863], [1.941, 6.272, 5.608], [8.632, 9.053, 9.657], [6.241, 1.468, 3.111], [5.533, 6.163, 2.423], [8.392, 6.593, 1.972], [0.74, 0.714, 9.667], [2.656, 6.692, 8.18], [6.038, 4.055, 8.043], [4.544, 1.641, 0.238], [3.077, 5.269, 3.228], [6.862, 5.921, 6.551], [6.053, 3.613, 5.35], [6.59, 7.215, 0.14], [6.963, 0.739, 5.376], [8.715, 6.931, 7.965], [7.039, 8.867, 3.471], [8.61, 1.957, 0.436], [4.545, 3.869, 1.54]], "Si": [[9.047, 2.325, 6.828], [3.52, 2.573, 1.202], [6.088, 9.906, 2.71], [7.846, 7.198, 6.581], [6.802, 6.306, 1.454], [5.733, 4.612, 6.567], [0.27, 0.234, 3.301], [3.809, 1.223, 6.444], [2.75, 5.7, 6.941], [1.668, 3.197, 6.224], [4.082, 5.425, 2.013]], "Y": [[0.458, 3.027, 9.469], [7.768, 5.041, 8.791], [0.911, 8.206, 5.328], [6.647, 2.494, 1.213]]}}, "run_times": ["a learned potential's quench at 7 K/ps in LAMMPS, 4 melts to a run, 4 runs (399 to 401 atoms): 3,951 to 4,073 s each on 4 vCPUs (AMD EPYC).", "a learned potential's quench of 6 small cells in LAMMPS (81 atoms): 177 s on 4 vCPUs (AMD EPYC).", "r²SCAN relaxation, 6 runs (78 to 81 atoms): 36 to 70 s each on 16 vCPUs (Intel Xeon).", "r²SCAN single point, 6 runs (78 to 81 atoms): 6 to 13 s each on 16 vCPUs (Intel Xeon).", "HSE06 single point, 6 runs (78 to 81 atoms): 20 to 44 s each on 16 vCPUs (Intel Xeon)."]}